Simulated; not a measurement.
{"property": "segregation of a dopant, solute or vacancy to a planar fault", "host": "Au", "host_structure": "fcc", "fault": "top of the slip by 1/6[1 1 -2] on (1 1 1)", "guest": "Ag on a site of Au", "series": ["Guests on sites of Au at the top of the slip by 1/6[1 1 -2] on (1 1 1) in fcc Au"], "definition": "A segregation energy is that of the cell with the guest at a site, less that with it at the reference, 10.8 Å from the fault's middle. A negative one means that the fault binds the guest. The crystal has slipped by 0.55 of the vector, where its energy is highest, so a negative one lowers the barrier to slip.", "method": "r²SCAN, with plane waves and PAW, in a fixed periodic cell of 108 sites, in which the faults lie 22 Å apart and the guest 10.1 Å from its images. The learned potential PET-MAD, which knows no charge, relaxed 15 starts, with the guest or its neighbours pushed off each site. r²SCAN relaxed every atom, from each ideal site, keeping each start's symmetry, with each atomic plane's centre held sideways. The plane waves faded out smoothly about a cutoff of 420 eV, with Gaussian smearing of 0.2 eV, and energies are taken to zero width. It was relaxed on 4×4×1 k-points, and its energy is on 6×6×2. The DFT code's search for lower electronic states ran on each final structure, on the coarser mesh, and included magnetic ones. PBEsol and RPBE repeated the main sites as single points on r²SCAN's structures, at 330 and 330 eV. The structures were scaled by 0.990 for PBEsol and 1.018 for RPBE, which brings the pure host to that functional's own volume. There is no spin–orbit coupling, and no vibration or temperature. Neighbours are listed out to 3.56 Å, or to 1.22 times the nearest one's distance if that is more.", "known_errors": "These segregation energies haven't been checked against measurements. Wider or longer cells, or denser k-meshes, moved the energies of ten substitutional solutes in nonmagnetic elemental metals by 0.005 eV (5%) on average, and at most by 0.02. Larger cells weren't tried in compounds. A search with three times the starts and no symmetry changed one of 13 cases drawn at random, none of them an interstitial, by over 0.01 eV. That was Ni in TiN, by 0.06, which can leave its site in several directions. A metal's expansion is an estimate, corrected by the finer mesh's stress and a guessed stiffness, and can differ by 0.05 Å from its relaxed structure's.", "segregation_energy_on_the_site_nearest_the_fault's_middle_eV": {"r2SCAN": 0.02, "PBEsol": 0.023, "RPBE": 0.013}, "agreement": "The methods agree on the sign. They span 0.01, or 54% of their mean size.", "lowest_site_near_the_fault": {"height_ang": -3.62, "segregation_energy_eV": {"r2SCAN": 0.0, "PBEsol": 0.001, "RPBE": -0.001}}, "sites": [{"height_ang": -1.23, "segregation_energy_eV": {"r2SCAN": 0.02, "PBEsol": 0.023, "RPBE": 0.013}, "r2SCAN": {"without_the_guest": {"neighbours_ang": "2 Au at 2.857, 6 Au at 2.916, 3 Au at 2.924, 1 Au at 3.462", "bader_charge_e": 0.0}, "neighbours_ang": "2 Au at 2.854, 4 Au at 2.910, 3 Au at 2.919, 2 Au at 2.928, 1 Au at 3.421, 1 Au at 3.552", "move_off_the_site_ang": 0.02, "bader_charge_e": 0.3, "segregation_on_the_coarser_mesh_eV": 0.018}}, {"height_ang": -3.62, "segregation_energy_eV": {"r2SCAN": 0.0, "PBEsol": 0.001, "RPBE": -0.001}, "r2SCAN": {"without_the_guest": {"neighbours_ang": "9 Au at 2.916, 3 Au at 2.924", "bader_charge_e": 0.0}, "neighbours_ang": "6 Au at 2.910, 6 Au at 2.915", "move_off_the_site_ang": 0.01, "bader_charge_e": 0.3, "segregation_on_the_coarser_mesh_eV": -0.003}}, {"height_ang": -6.0, "segregation_energy_eV": {"r2SCAN": 0.0}, "r2SCAN": {"without_the_guest": {"neighbours_ang": "12 Au at 2.916", "bader_charge_e": 0.0}, "neighbours_ang": "12 Au at 2.911", "move_off_the_site_ang": 0.0, "bader_charge_e": 0.3, "segregation_on_the_coarser_mesh_eV": -0.002}}, {"height_ang": -8.38, "segregation_energy_eV": {"r2SCAN": 0.0}, "r2SCAN": {"without_the_guest": {"neighbours_ang": "12 Au at 2.916", "bader_charge_e": 0.0}, "neighbours_ang": "12 Au at 2.911", "move_off_the_site_ang": 0.0, "bader_charge_e": 0.3, "segregation_on_the_coarser_mesh_eV": -0.002}}, {"height_ang": -10.76, "role": "the reference", "stands_at_eV": 0.0, "r2SCAN": {"without_the_guest": {"neighbours_ang": "12 Au at 2.917", "bader_charge_e": 0.0}, "neighbours_ang": "12 Au at 2.911", "move_off_the_site_ang": 0.0, "bader_charge_e": 0.3}}], "change_in_the_fault's_energy_for_each_percent_of_those_sites_mJ_per_m2": {"about": "It's an estimate for dilute guests spread at random, with no segregation. One part sums the energies on the 6 atomic planes of Au nearest the fault, and is uncertain by about 0.7, from the reference alone. The other is from the fault's own stress, as each per cent changes the lattice by −0.007%, taken as alike along all axes.", "r2SCAN": 0.7, "its_parts": {"from_the_sites": 0.8, "from_the_lattice": -0.2}}, "relaxation_volume_at_the_reference_from_the_cell's_pressure_r2SCAN_ang3": -0.4, "clean_fault_r2SCAN": {"energy_mJ_per_m2": 76.1, "expansion_along_the_normal_ang": 0.09, "volume_for_each_site_ang3": 17.62}, "perfect_crystal_r2SCAN": {"space_group": "Fm-3m (225)", "unstrained_cell_to_which_the_indices_refer": {"a_ang": 4.124, "b_ang": 4.124, "c_ang": 4.124, "alpha": 90.0, "beta": 90.0, "gamma": 90.0}, "bulk_modulus_at_fixed_shape_and_sites_GPa": 154}, "structures_r2SCAN": {"about": "The atoms are those nearest the guest, in Å from it, with z along the fault's normal.", "cell_ang": [[8.749, -5.051, 0.0], [0.0, 10.103, 0.0], [0.802, 0.463, 21.524]], "at_a_height_of_-1.23_ang": ["Ag 0.000 0.000 0.000", "Au 0.813 -1.226 2.446", "Au -0.655 1.317 2.446", "Au 1.462 -2.516 -0.010", "Au -1.448 2.524 -0.010", "Au -1.451 -2.524 -0.020", "Au -2.911 0.005 -0.020", "Au 1.458 2.528 -0.019", "Au 2.918 -0.001 -0.019", "Au -1.450 -0.837 -2.393", "Au 1.460 -0.837 -2.396", "Au 0.005 1.683 -2.396", "Au -2.091 -1.207 2.423", "Au 2.247 1.297 2.426", "Au 0.006 -3.357 -2.400", "Au -2.904 1.683 -2.400", "Au 2.914 1.682 -2.400", "Au -0.651 -3.742 2.438", "Au -3.566 1.307 2.438", "Au 3.722 -1.219 2.438", "Au 0.805 3.833 2.438", "Au -0.650 -0.375 4.828", "Au 2.266 -3.751 2.440", "Au -2.115 3.838 2.440", "Au -4.371 -2.523 -0.016", "Au 0.006 -5.047 -0.015", "Au -4.368 2.529 -0.015", "Au -4.373 -0.843 -2.405", "Au -2.917 -3.366 -2.405", "Au 2.924 -3.364 -2.403"], "at_the_reference": ["Ag 0.000 0.000 0.000", "Au 1.455 2.520 0.000", "Au 2.910 0.000 0.000", "Au -1.455 -2.520 0.000", "Au 1.455 -2.520 0.000", "Au -2.910 0.000 0.000", "Au -1.455 2.520 0.000", "Au 1.456 0.841 2.377", "Au -1.456 -0.841 -2.377", "Au 0.000 -1.681 2.377", "Au 1.456 -0.840 -2.377", "Au -1.456 0.840 2.377", "Au 0.000 1.681 -2.377", "Au 2.912 1.681 -2.378", "Au -2.912 -1.681 2.378", "Au 0.000 -3.362 -2.378", "Au 2.911 -1.681 2.378", "Au -2.911 1.681 -2.378", "Au 0.000 3.362 2.378", "Au 1.457 0.841 -4.762", "Au -1.457 -0.841 4.762", "Au -4.375 -2.526 0.000", "Au 1.458 -0.842 4.762", "Au 0.000 -1.683 -4.762", "Au 0.000 -5.051 0.000", "Au -4.375 2.526 0.000", "Au 0.000 1.683 4.762", "Au -1.458 0.842 -4.762", "Au 2.919 3.367 2.381", "Au -4.375 -0.844 -2.381"]}, "run_times": ["r²SCAN relaxation of the perfect crystal, in the DFT code (1 atoms): 12 s on 8 vCPUs (AMD EPYC).", "r²SCAN single points of the perfect crystal, in the DFT code (9 atoms): 137 s on 8 vCPUs (AMD EPYC).", "r²SCAN relaxations and single points along a slip, in the DFT code, 2 runs (9 atoms): 99 to 1,285 s each on 16 vCPUs (AMD EPYC).", "a search of a guest's sites and forms on the learned potential PET-MAD (108 atoms): 29 s on 16 vCPUs (Intel Xeon).", "r²SCAN runs of the wide cell without a guest, in the DFT code, 2 runs (108 atoms): 163 to 742 s each on 16 vCPUs (AMD EPYC, Intel Xeon 6975P-C).", "r²SCAN relaxation and single point of a guest at one site, in the DFT code, 5 runs (108 atoms): 935 to 2,816 s each on 16 vCPUs (AMD EPYC, AMD EPYC 9755, Intel Xeon, Intel Xeon Platinum 8259CL).", "PBEsol search for the perfect crystal's volume, in the DFT code (1 atoms): 5 s on 8 vCPUs (AMD EPYC).", "PBEsol single points on r²SCAN's structures, in the DFT code, 3 runs (108 atoms): 453 to 775 s each on 16 vCPUs (Intel Xeon, Intel Xeon 6975P-C).", "RPBE search for the perfect crystal's volume, in the DFT code (1 atoms): 5 s on 8 vCPUs (AMD EPYC).", "RPBE single points on r²SCAN's structures, in the DFT code, 3 runs (108 atoms): 534 to 910 s each on 16 vCPUs (AMD EPYC, AMD EPYC 9755, Intel Xeon)."]}